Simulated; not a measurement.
{"subject": "Segregation of Zn to the Σ5 (310)[001] symmetric tilt boundary of Al (fcc)", "series": ["Guests at the Σ5 (310)[001] symmetric tilt boundary of Al (fcc), in which the guest changes", "Zn at the grain boundaries of Al (fcc), in which the boundary changes", "Zn at the Σ5 (310)[001] symmetric tilt boundary of fcc metals, in which the host changes"], "method": "Plane-wave PAW r²SCAN, at a cutoff of 360 eV, with no spin–orbit coupling, zero-point energy or entropy. The periodic cell has 176 sites and one guest for every 1.01 nm² of the boundary, 10.2 Å from its images. Its size is fixed, and its second boundary, whose atoms are held, is 14.3 Å away. The learned potential PET-MAD proposed forms at the boundary from 22 starts. r²SCAN relaxed 7 of those forms, mostly the likeliest to be lowest. The perfect crystal, in a cell of 256 sites, was searched likewise. The starts had the guest both on sites and in holes, and an atom that it replaces goes to the perfect crystal. A guest beside a vacancy wasn't tried, and a large one may lie lower there. Relaxations ran to 0.015 eV/Å, looser than the program's default, on 4 k-points with a Gaussian smearing of 0.25 eV. Each energy is a single point on 19 k-points, at a smearing of 0.15 eV, with a search for lower electronic states, extrapolated to no smearing. In those the program solves a few k-points and interpolates to the rest, which isn't its default, and the search's trials take a coarser mesh. The other cells' meshes are about as dense. The other methods are such single points on r²SCAN's lowest structures, scaled to their own volume of Al: PBEsol (300 eV, lengths × 1.0048) and RPBE (300 eV, lengths × 1.0177). Neighbours are an element's atoms up to 1.25 times as far as its nearest. A Bader charge is left out where the program warned that the basins are ill-defined. A segregation energy is a form's energy less that of the guest's lowest form in the perfect crystal, so a negative one means that the boundary binds it. Whether the guest would dissolve or precipitate isn't tested.", "known_errors": "In our tests on 14 cases in metals, twice the area moved the lowest segregation energy by 0.04 eV on average (6% of the mean size, and at most 0.20 eV), and the change in the work of separation by 0.05 eV on average (5% of the mean size, and at most 0.39 eV). Harder searches on other potentials found a form over 0.05 eV lower, in the bulk or at the boundary, in none of 40 random cases, and on the faces in 1 of 40.", "lab_check": "This sort missed its lab check, of segregation energies in metals. Differences between guests' enthalpies in one metal were off by 0.43 eV, or 139% of their measured size. The median of three of our higher-energy boundaries stood for a polycrystal. Ours is the lowest site's energy at 0 K, while a measurement is made hot, and averages over many sites.", "clean_boundary": {"method": "r²SCAN", "crystal": "fcc", "sigma": 5, "disorientation_deg": 36.87, "energy_J_m2": 0.631, "excess_volume_A": 0.43, "work_of_separation_J_m2": 1.7, "roomiest_hole_radius_A": 2.3, "roomiest_hole_radius_in_the_bulk_A": 2.0, "repeat_in_coincidence_cells": 1, "found_by": "A search of 11,416 trials on interatomic potentials, ranked by the learned PET-MAD, varied the grains' slide, the boundary's number of atoms and its repeat, at the crystal's composition. r²SCAN relaxed the lowest candidates, and this is the lowest of those that ended soundly, or the simplest that ties with it."}, "in_the_perfect_crystal": [{"form": "in place of Al", "r²SCAN": {"site_without_the_guest": {"neighbours": "12 Al at a mean 2.82 Å", "Voronoi_volume_A3": 15.9}, "guest_to_neighbours_A": {"Al": [2.81, 2.82, 2.82, 2.82, 2.82, 2.82, 2.82, 2.82, 2.82, 2.82, 2.82, 2.82]}, "guest_Voronoi_volume_A3": 15.8, "largest_move_of_the_host_A": 0.01}}], "at_the_boundary": [{"form": "in place of Al, 1.3 Å from the plane", "such_places_per_nm2": 7.93, "r²SCAN": {"site_without_the_guest": {"neighbours": "10 Al at a mean 2.79 Å", "Voronoi_volume_A3": 16.9}, "guest_to_neighbours_A": {"Al": [2.53, 2.68, 2.7, 2.7, 2.72, 2.77, 2.81, 2.81, 2.99, 2.99]}, "guest_Voronoi_volume_A3": 16.5, "largest_move_of_the_host_A": 0.07, "guest_Bader_charge_e": -0.94, "segregation_energy_eV": -0.19}}, {"form": "in place of Al, on the plane", "such_places_per_nm2": 3.96, "r²SCAN": {"site_without_the_guest": {"neighbours": "10 Al at a mean 2.77 Å", "Voronoi_volume_A3": 16.3}, "guest_to_neighbours_A": {"Al": [2.7, 2.71, 2.71, 2.71, 2.71, 2.71, 2.76, 2.77, 2.85, 2.85]}, "guest_Voronoi_volume_A3": 15.8, "largest_move_of_the_host_A": 0.06, "segregation_energy_eV": -0.18}}, {"form": "in place of Al, 1.8 Å from the plane", "such_places_per_nm2": 7.93, "r²SCAN": {"site_without_the_guest": {"neighbours": "11 Al at a mean 2.84 Å", "Voronoi_volume_A3": 17.2}, "guest_to_neighbours_A": {"Al": [2.73, 2.73, 2.75, 2.79, 2.79, 2.8, 2.8, 2.8, 2.81, 2.81, 3.38]}, "guest_Voronoi_volume_A3": 16.9, "largest_move_of_the_host_A": 0.16, "segregation_energy_eV": -0.08}}, {"form": "in place of Al, 2.4 Å from the plane", "such_places_per_nm2": 7.93, "r²SCAN": {"site_without_the_guest": {"neighbours": "12 Al at a mean 2.87 Å", "Voronoi_volume_A3": 16.6}, "guest_to_neighbours_A": {"Al": [2.67, 2.71, 2.79, 2.79, 2.8, 2.8, 2.81, 2.81, 2.82, 2.82]}, "guest_Voronoi_volume_A3": 16.6, "largest_move_of_the_host_A": 0.2, "segregation_energy_eV": -0.04}}, {"form": "in place of Al, 3.7 Å from the plane (the tightest site)", "such_places_per_nm2": 7.93, "r²SCAN": {"site_without_the_guest": {"neighbours": "12 Al at a mean 2.82 Å", "Voronoi_volume_A3": 15.9}, "guest_to_neighbours_A": {"Al": [2.75, 2.77, 2.77, 2.77, 2.79, 2.79, 2.8, 2.86, 2.86, 2.86, 2.86, 2.88]}, "guest_Voronoi_volume_A3": 15.7, "largest_move_of_the_host_A": 0.06, "segregation_energy_eV": 0.01}}, {"form": "in place of Al, on the plane (the roomiest site)", "such_places_per_nm2": 3.96, "r²SCAN": {"site_without_the_guest": {"neighbours": "14 Al at a mean 3.08 Å", "Voronoi_volume_A3": 19.9}, "guest_off_that_site_A": 0.34, "guest_to_neighbours_A": {"Al": [2.83, 2.83, 2.88, 2.88, 2.96, 2.98, 2.98, 3.04, 3.04, 3.04, 3.45, 3.49, 3.49]}, "guest_Voronoi_volume_A3": 19.8, "largest_move_of_the_host_A": 0.07, "segregation_energy_eV": 0.05}}], "lowest_form": {"segregation_energy_eV": {"r²SCAN": -0.19, "PBEsol": -0.15, "RPBE": -0.13}, "agreement": "The methods agree on the sign. In r²SCAN, PBEsol and RPBE the boundary binds the guest. They span 0.06 eV, or 32% of the largest."}, "cohesion": {"method": "The cell is parted at the weakest cut that was found for the clean boundary (others may be as weak) by 13 Å of vacuum, with a dipole correction, and relaxed. The change in the work of separation is the guest's energy on the faces less that in its lowest form at the boundary (Rice and Wang's measure), so a positive one strengthens it and a negative one embrittles it. This is ideal brittle parting, with no plasticity, and it matters only as far as the guest gathers there. r²SCAN relaxed 6 of the potential's forms on the faces.", "lab_check": "This sort passed its lab check, of the sign of a guest's effect on cohesion in metals. Most of those measurements are loose, and the size of the change is unchecked.", "with_the_guest_in_its_lowest_form_on_or_just_under_either_face": {"form": "0.4 Å beyond the outermost plane of a face, with one Al site left empty on the other face", "r²SCAN": {"site_without_the_guest": {"neighbours": "6 Al at a mean 2.76 Å"}, "guest_to_neighbours_A": {"Al": [2.65, 2.65, 2.67, 2.67, 2.68, 2.68]}, "largest_move_of_the_host_A": 0.17, "guest_Bader_charge_e": -0.73, "change_in_work_function_eV": 0.02, "segregation_energy_eV": -0.32}, "change_in_work_of_separation_eV_per_guest": {"r²SCAN": -0.12, "PBEsol": -0.13, "RPBE": -0.23}, "at_this_coverage": {"r²SCAN": {"J_m2": -0.02, "percent_of_the_clean_work": -1.1}}, "agreement": "The methods agree on the sign. In r²SCAN, PBEsol and RPBE it lowers the work of separation of the boundary. They span 0.11 eV, or 48% of the largest."}, "with_the_guest_left_where_that_cut_finds_it": "the same form"}, "structure": {"about": "The lowest form at the boundary, relaxed in r²SCAN, in Å, from the guest outwards. The boundary is normal to z.", "cell": [[7.989, 6.316, 0.0], [-7.989, 6.316, 0.0], [0.0, 0.0, 28.652]], "atoms": "Zn 0.00 0.00 0.00; Al 0.00 -0.03 2.53; Al 0.00 -2.47 -1.03; Al 1.99 -0.63 -1.71; Al -1.99 -0.63 -1.71; Al 0.00 1.28 -2.40; Al 0.00 2.45 1.30; Al -2.00 1.92 -0.49; Al 2.00 1.92 -0.49; Al -1.99 -1.81 1.30; Al 2.00 -1.81 1.29; Al 0.00 -1.26 -3.64; Al 0.00 3.81 -1.07; Al -4.01 -0.02 0.02; Al 4.01 -0.02 0.02; Al 0.00 -3.87 1.31; Al 1.99 1.92 3.10; Al -2.00 1.92 3.10; Al 0.00 -2.50 3.67; Al 1.99 0.64 -4.26; Al -2.00 0.64 -4.26; Al -3.99 -0.03 2.59; Al 3.99 -0.03 2.59; Al 1.99 -3.13 -2.98; Al -1.99 -3.14 -2.98; Al 1.99 3.17 -2.99; Al -2.00 3.17 -2.99; Al 1.98 -0.64 4.33; Al -1.99 -0.64 4.33; Al 3.99 -2.50 -1.07; Al -3.99 -2.50 -1.07; Al 3.99 1.29 -2.42; Al -1.99 -4.39 -0.49; Al -4.00 1.29 -2.42; Al 1.99 -4.39 -0.49; Al -3.99 2.45 1.31; Al 4.00 2.45 1.31; Al -2.00 4.50 1.34; Al 2.00 4.51 1.35; Al 0.00 1.28 5.01; Al 0.00 3.81 3.68; Al -0.01 2.54 -4.90; Al 3.99 -1.25 -3.64; Al -4.00 -1.25 -3.64; Al 0.00 -5.02 -2.41; Al 2.00 -4.40 3.11; Al -2.00 -4.40 3.11; Al 3.99 -2.51 3.68; Al -4.00 -2.51 3.69; Al 1.99 -1.88 -5.53; Al -0.01 0.02 -6.17; Al -2.01 -1.88 -5.53; Al -0.01 -3.77 -4.90; Al 0.00 5.06 -3.64; Al 5.99 -0.64 -1.74; Al -5.99 -0.64 -1.74; Al 0.00 6.29 0.02; Al -0.01 -1.26 6.25; Al 3.99 1.29 5.03; Al -4.00 1.29 5.03; Al 1.99 -3.14 5.60; Al -2.00 -3.14 5.60; Al 1.99 3.17 5.60; Al -2.00 3.17 5.61; Al 0.00 6.29 2.60; Al 3.99 2.54 -4.90; Al -4.00 2.54 -4.90; Al -0.01 -5.03 5.03; Al 1.99 0.63 6.88; Al -2.00 0.63 6.88; Al 1.99 1.91 -6.80; Al -2.01 1.91 -6.80; Al 3.99 0.02 -6.17; Al -4.00 0.02 -6.17; Al 1.99 4.44 -5.53; Al -2.01 4.44 -5.53; Al 5.99 0.64 -4.27; Al -6.00 0.64 -4.27; Al 5.99 -0.65 4.35; Al -5.99 -0.65 4.35; Al 3.99 -1.26 6.25; Al -4.00 -1.26 6.25; Al -0.01 -2.50 -7.44; Al -0.01 2.53 7.52; Al -0.01 5.06 6.25; Al 1.98 -0.61 -8.07; Al -2.01 -0.61 -8.07; Al 1.98 -4.40 -6.80; Al -2.01 -4.40 -6.80; Al -0.01 3.81 -7.43; Al -0.01 -3.78 7.52; Al 1.99 -1.88 8.15; Al -2.00 -1.88 8.15; Al -0.01 0.01 8.79; Al 3.98 -2.50 -7.44; Al -0.02 1.28 -8.71; Al -4.01 -2.50 -7.44; Al -0.01 -6.30 -6.17; Al 3.99 2.54 7.52; Al -4.00 2.54 7.52; Al 5.99 0.64 6.89; Al -6.00 0.64 6.89; Al 1.99 4.44 8.15; Al -2.01 4.44 8.15; Al 3.98 0.01 8.79; Al -4.01 0.01 8.79; Al 3.98 1.28 -8.72; Al -4.01 1.28 -8.72; Al 1.98 1.91 9.41; Al -2.01 1.91 9.41; Al 1.98 -3.15 -9.29; Al 1.98 3.16 -9.29; Al -2.01 -3.15 -9.29; Al -2.01 3.16 -9.29; Al -0.02 -1.22 -9.97; Al 5.98 -0.61 -8.07; Al -0.02 -5.03 -8.72; Al -6.01 -0.61 -8.07; Al -0.01 -2.50 10.05; Al 1.98 -4.40 9.42; Al -2.01 -4.41 9.42; Al -0.02 3.81 10.05; Al 3.98 -1.22 -9.97; Al -0.01 -6.30 8.79; Al -4.01 -1.22 -9.97; Al 1.98 0.64 -10.64; Al -2.02 0.64 -10.64; Al 1.98 -0.61 10.68; Al -2.01 -0.61 10.68; Al 3.98 -2.50 10.05; Al -4.01 -2.50 10.05; Al -0.02 5.09 -9.97; Al -0.02 1.28 11.33; Al -0.02 2.53 -11.22; Al -0.02 -3.79 -11.22; Al 1.98 -1.84 -11.73; Al -2.02 -1.84 -11.73; Al 3.98 1.28 11.33; Al -4.01 1.28 11.33; Al 3.98 2.53 -11.22; Al -4.01 2.53 -11.22; Al 5.97 0.64 -10.64; Al -6.01 0.64 -10.64; Al 5.98 -0.61 10.68; Al -6.01 -0.61 10.68; Al -0.02 -5.04 11.33; Al 1.98 -3.15 11.91; Al 1.98 3.16 11.91; Al -2.01 -3.15 11.91; Al -2.01 3.16 11.91; Al -0.02 -1.22 12.59; Al 1.98 4.48 -11.73; Al -2.02 4.48 -11.73; Al -0.02 -0.06 -13.02; Al 3.98 -1.22 12.59; Al -4.01 -1.22 12.59; Al 1.98 2.00 -13.02; Al -2.02 2.00 -13.02; Al 1.98 0.64 13.26; Al -2.02 0.64 13.26; Al -0.02 5.09 12.59; Al 3.97 -0.06 -13.02; Al -4.01 -0.06 -13.02; Al 1.98 -4.32 -13.02; Al -2.02 -4.32 -13.02; Al -0.02 2.53 13.84; Al -0.02 -3.79 13.84; Al -0.02 6.26 -13.02; Al 5.97 0.64 13.26; Al 1.98 -1.84 -14.30; Al -2.02 -1.84 -14.30; Al -6.01 0.64 13.26; Al 3.98 2.53 13.84; Al -4.01 2.53 13.84; Al 1.98 4.48 -14.30; Al -2.02 4.48 -14.30"}, "run_times": ["relaxations with the learned potential PET-MAD, which propose the guest's sites, 3 runs (176 to 256 atoms): 213 to 262 s each on 16 vCPUs (AMD EPYC, Intel Xeon).", "r²SCAN relaxation, 21 runs (176 to 257 atoms): 46 to 523 s each on 8 vCPUs (AMD EPYC, AMD EPYC 9755, Intel Xeon).", "r²SCAN single point, with a search for lower electronic states, in the DFT code (256 atoms): 18 s on one H200.", "r²SCAN single point, with a search for lower electronic states, in the DFT code, 2 runs (176 to 256 atoms): 18 to 31 s each on one H100.", "PBEsol stresses of the perfect crystal, for its lattice, in the DFT code (1 atoms): 4 s on 16 vCPUs (AMD EPYC).", "PBEsol single point, with a search for lower electronic states, in the DFT code (256 atoms): 18 s on one H100.", "PBEsol single point, with a search for lower electronic states, in the DFT code (256 atoms): 17 s on one H200.", "RPBE stresses of the perfect crystal, for its lattice, in the DFT code (1 atoms): 4 s on 16 vCPUs (AMD EPYC).", "RPBE single point, with a search for lower electronic states, in the DFT code (256 atoms): 17 s on one H100.", "RPBE single point, with a search for lower electronic states, in the DFT code (256 atoms): 19 s on one H200.", "r²SCAN single point, with a search for lower electronic states, in the DFT code, 9 runs (176 to 177 atoms): 190 to 455 s each on 16 vCPUs (AMD EPYC, AMD EPYC 9755, Intel Xeon).", "PBEsol single point, with a search for lower electronic states, in the DFT code, 4 runs (176 atoms): 105 to 179 s each on 16 vCPUs (Intel Xeon).", "RPBE single point, with a search for lower electronic states, in the DFT code, 4 runs (176 atoms): 136 to 238 s each on 16 vCPUs (AMD EPYC, Intel Xeon)."]}